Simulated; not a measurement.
{"material": "amorphous As₄₈Se₅₂", "family": "chalcogenide glasses", "design": {"Ge": 0, "As": 48, "Sb": 0, "Si": 0, "Ga": 0, "chalcogens": {"Se": 100}}, "nominal_atomic_percent": {"As": 48, "Se": 52.0}, "method": "One small cell of this glass, which a learned potential quenched from the melt. r²SCAN-D3 in the DFT code relaxed the atoms without spin, in a cell whose volume the potential had set, and HSE06 was run on the result. A gap lies between a cell's highest filled and lowest empty levels at Γ. The gap without tail states leaves about four orbitals per hundred atoms out of each band. The formation energy is from the elements' crystals, with no correction. The quench is many orders of magnitude faster than any real melt's, and the glass has no hydrogen or pores, so a deposited film may be denser or lighter. This composition may crystallise or unmix when it is really melted. In tests r²SCAN-D3 lowered the potential's resting cells by 20 to 75 meV/atom, so the potential's structures are approximate.", "check_against_measurements": "None of these values has been checked against measurements.", "atoms_in_the_cell": {"As": 38, "Se": 41}, "shows_crystalline_order": false, "formation_energy_ev_per_atom": -0.017, "r2scan_gap_ev": 0.958, "r2scan_gap_without_tail_states_ev": 1.64, "hse06_gap_ev": 1.384, "hse06_gap_without_tail_states_ev": 2.12, "relaxation": {"converged": true, "steps": 38, "energy_change_ev": -2.869, "largest_force_left_ev_per_angstrom": 0.047}, "structure_from_the_learned_potential": {"cubic_cell_side_angstrom": 13.338, "positions_angstrom": {"As": [[0.647, 0.703, 4.753], [2.752, 9.919, 5.657], [10.822, 2.928, 9.688], [2.052, 0.344, 8.566], [8.474, 5.953, 5.629], [3.297, 2.874, 12.899], [9.701, 4.34, 12.416], [4.765, 12.933, 1.202], [6.504, 3.06, 1.159], [6.574, 0.337, 7.568], [3.485, 9.035, 7.893], [5.814, 4.262, 6.679], [10.697, 10.187, 11.494], [0.677, 9.808, 12.184], [3.285, 12.29, 3.13], [7.415, 7.627, 9.915], [10.213, 6.375, 3.883], [12.289, 2.138, 3.532], [3.637, 8.229, 3.832], [5.757, 5.841, 12.34], [1.708, 6.394, 6.235], [8.049, 11.554, 1.11], [5.989, 9.631, 10.374], [7.198, 11.374, 4.853], [6.927, 7.929, 5.317], [4.858, 1.911, 4.62], [5.372, 6.209, 9.903], [2.782, 5.853, 4.043], [7.996, 12.423, 10.774], [9.785, 4.326, 2.53], [11.22, 3.772, 6.527], [13.305, 3.04, 9.556], [4.194, 12.61, 10.962], [11.126, 12.041, 3.292], [8.756, 9.396, 4.498], [2.161, 7.102, 0.79], [0.414, 4.421, 12.015], [12.195, 11.303, 13.179]], "Se": [[3.708, 1.421, 9.965], [7.793, 7.168, 12.224], [2.526, 11.537, 9.563], [7.067, 2.181, 5.87], [12.636, 9.516, 10.236], [0.072, 0.682, 9.906], [4.02, 8.454, 10.938], [7.688, 1.163, 9.553], [2.907, 12.663, 13.015], [4.403, 12.967, 5.204], [0.058, 7.681, 13.099], [6.489, 4.147, 8.976], [7.574, 5.081, 1.964], [0.94, 5.951, 2.539], [5.791, 10.8, 0.763], [11.167, 5.291, 0.756], [6.528, 3.541, 12.096], [8.064, 0.13, 12.975], [10.332, 12.188, 10.221], [3.732, 3.032, 6.438], [5.69, 9.986, 7.978], [9.805, 9.379, 6.674], [4.248, 3.87, 1.565], [11.556, 10.129, 1.805], [7.79, 12.948, 3.091], [2.086, 1.006, 2.851], [2.517, 9.197, 1.959], [0.788, 8.586, 5.757], [10.444, 5.232, 10.285], [2.728, 4.811, 11.53], [0.155, 3.173, 7.093], [10.592, 1.822, 5.184], [10.808, 2.231, 11.992], [11.552, 0.581, 1.837], [12.122, 5.315, 4.885], [9.719, 7.114, 7.341], [5.908, 7.655, 3.17], [8.403, 12.378, 6.682], [13.264, 11.773, 4.398], [0.942, 2.627, 0.135], [3.984, 6.837, 7.01]]}}, "structure_relaxed_by_dft": {"cubic_cell_side_angstrom": 13.338, "positions_angstrom": {"As": [[0.104, 1.136, 5.486], [2.736, 9.768, 5.992], [11.133, 3.157, 10.114], [2.256, 0.536, 8.804], [8.681, 6.319, 5.73], [3.488, 2.826, 13.059], [9.783, 4.963, 12.488], [4.553, 12.866, 1.3], [6.622, 3.246, 1.288], [6.658, 0.172, 7.142], [3.317, 8.859, 8.308], [5.756, 4.095, 6.562], [10.841, 10.242, 11.693], [0.956, 9.794, 12.039], [2.783, 12.486, 3.081], [7.668, 7.634, 9.916], [10.675, 6.16, 4.226], [12.218, 2.216, 3.514], [3.504, 8.12, 4.204], [5.798, 5.865, 12.199], [1.242, 6.371, 6.515], [7.705, 11.42, 0.42], [6.094, 9.497, 10.443], [7.14, 11.445, 4.032], [7.136, 8.154, 5.108], [4.253, 1.861, 4.371], [5.667, 6.145, 9.709], [2.482, 5.821, 4.435], [8.18, 12.199, 10.185], [10.008, 4.64, 2.328], [10.18, 2.915, 6.331], [0.232, 3.354, 9.713], [4.108, 12.131, 11.083], [11.525, 12.037, 3.306], [8.594, 9.425, 3.576], [2.202, 7.021, 1.169], [0.707, 4.51, 11.889], [12.571, 11.315, 13.134]], "Se": [[4.354, 0.927, 9.969], [7.912, 7.218, 12.284], [2.191, 11.606, 9.686], [7.034, 2.172, 5.784], [12.627, 9.312, 10.352], [0.58, 1.103, 10.398], [4.135, 8.425, 11.16], [8.197, 0.878, 8.885], [2.758, 12.687, 13.043], [4.048, 12.882, 5.106], [0.424, 7.656, 13.019], [6.559, 4.02, 8.817], [7.642, 5.23, 2.259], [0.746, 5.992, 2.82], [5.509, 10.657, 1.075], [10.961, 6.284, 0.844], [6.664, 3.564, 12.213], [7.245, 13.236, 12.22], [10.529, 12.342, 10.546], [3.575, 2.938, 6.457], [5.515, 9.712, 8.041], [10.401, 9.604, 5.136], [4.409, 4.112, 1.665], [12.187, 10.18, 1.855], [8.178, 12.866, 2.305], [2.199, 1.501, 3.024], [2.434, 9.14, 2.371], [0.658, 8.672, 6.026], [10.705, 5.555, 10.339], [3.113, 4.474, 11.325], [11.75, 1.359, 7.225], [9.932, 1.902, 4.18], [11.121, 2.791, 12.492], [12.271, 0.473, 1.89], [11.799, 4.678, 5.74], [9.727, 8.119, 6.916], [5.649, 7.385, 3.368], [8.332, 12.185, 5.99], [13.333, 12.153, 4.979], [1.123, 2.847, 0.217], [3.403, 6.495, 7.608]]}}, "run_times": ["a learned potential's quench at 0.5 K/ps in LAMMPS, 4 melts to a run, 4 runs (400 atoms): 4,212 to 5,400 s each on 4 vCPUs (AMD EPYC, Intel Xeon).", "a learned potential's quench of 6 small cells in LAMMPS (79 atoms): 334 s on 4 vCPUs (AMD EPYC).", "r²SCAN-D3 relaxation, 6 runs (79 to 80 atoms): 153 to 408 s each on 16 vCPUs (AMD EPYC).", "r²SCAN-D3 single point, 6 runs (79 to 80 atoms): 9 to 13 s each on 16 vCPUs (AMD EPYC).", "HSE06 single point, 6 runs (79 to 80 atoms): 24 to 154 s each on 16 vCPUs (AMD EPYC, Intel Xeon)."]}